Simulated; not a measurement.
{"property": "local vibrational modes of a defect", "host": "diamond", "formula": "C", "defect": "S on a site of C paired with S on a site of C", "symbol": "S_C–S_C", "charge": "+1", "space_group_of_the_host": "Fd-3m", "series": ["Local modes of S on a site of C paired with another defect, in diamond", "Local modes of S_C–S_C in diamond, by charge", "Local modes of S_C–S_C(+1) across hosts"], "method": "Every value is calculated by DFT, and not measured, in the plane-wave PAW program VASP 6.6.1, and is in the meta-GGA r²SCAN unless it's under another method's name. The cell has 96 sites, on the lattice of r²SCAN in our DFT code, with one mean-value k-point, a cutoff of 500 eV and the PAW files C_GW_new and S_GW. Its charge has a uniform background, and its forces no correction for that. Each run began with a rough one in PBEsol, from neutral atoms, whose mismatch in charge can set off a BRMIX warning there. The form and spin that it starts from were the lowest at this charge in HSE06, in a search of many sites, shapes and spins in our DFT code, on an earlier build, in which this charge is stable for some Fermi levels. That leaves out states whose carrier spreads into the host's bands. Such a search misses a lower form in about 4% of cases. r²SCAN relaxed that start, and moved each light atom (S#2 and S#1) by ±0.02 Å along three axes. The other force constants began as the perfect supercell's in r²SCAN, with guessed springs for new bonds. Those that a local mode needs were then calculated, by further moves along it, until at least 95% of it lay along calculated moves. That analysis is by our own code. To compare methods, the screened hybrid HSE06 and the GGAs PBEsol and RPBE were each set to relax the defect in that cell, and to move one light atom there along its stiffest axis. All keep that one lattice. Each method's own would change its values. There is no dispersion term, spin–orbit coupling, temperature or zero-point expansion of the lattice.", "lab_check": "For modes of heavier atoms, r²SCAN passed a check against 45 measured lines in semiconductors, with none in an oxide. It found no mode for one. Its harmonic values of the rest were 2.0% off on average and 9% at worst, and its changes between defects in one host were 8% off, with the right sign in 269 of the 270 that were over 3%. HSE06 was about 2% off, and PBEsol and RPBE 3 to 4% too low. Over both H and heavier atoms, 45 isotope shifts were 4.6% off. Most of the measured lines were read in abstracts, reviews and tables, and no mode in a gap of the host's bands was among them.", "known_error": "In 95 defects in oxides, nitrides and other crystals with wide gaps, a cell of about twice this size changed local modes by 0.5% on average and 2.6% at most, but for one that relaxed otherwise. A 2×2×2 k-mesh changed those of about 120 defects by 0.2% on average and 3% at most. Harder PAW files at 950 eV changed 115 defects' modes by 0.5% on average and 7% at most. Moving every atom changed three defects' by at most 0.2%. A mode near a band's edge can count as local in one cell and not in another, and one can be missed if it's weakly localised, above all in a gap, or if it lies mostly on a displaced neighbour. Under 1,000 cm⁻¹ HSE06's values, which come from its forces, are now and then rough. ", "definitions": "A local mode here lies outside the perfect crystal's phonon bands (over 1% above their top, or in a gap and 2.5% clear of them), and has at least 30% of its kinetic energy on the light atoms and their neighbours. The defect's other atoms may have modes of their own, which are given apart, and only where they were calculated and lie over 2% above the bands. The point group is that of the atoms within about 3 Å of the defect, to 0.05 Å. Modes that it makes degenerate are given as one, at their mean, since the cell's shape and its k-points can split them, and can lower the point group too. Wavenumbers are harmonic unless they're called anharmonic, and are for each element's commonest isotope. Whether a mode shows in infrared absorption or Raman scattering isn't calculated. A light atom's force constants and own wavenumbers are with every other atom held, along its three principal axes, and aren't lines of a spectrum. Its quartiles are those of the wavenumbers among which its kinetic energy along that axis is shared once all atoms move. Inside the host's bands these are rough, since they rest mostly on the perfect crystal's force constants, and are no sharp lines. A small v is a vacancy.", "structure_in_r²SCAN": {"shape": "One S lies on a 4-fold site of C, with 3 C at 1.67 to 1.72 Å and 1 S at 1.69 Å. One S lies on a 4-fold site of C, with 3 C at 1.67 to 1.72 Å and 1 S at 1.69 Å. Those two atoms are 1.69 Å apart.", "point_group": "C2h", "atoms_Å": {"S#1": "0.000 0.000 0.000", "S#2": "-0.785 1.060 1.062", "C#3": "-0.879 -1.002 -1.003", "C#4": "0.094 2.062 2.064", "C#5": "-1.821 1.985 0.044", "C#6": "1.036 -0.925 1.018", "C#7": "1.038 1.016 -0.928", "C#8": "-1.823 0.044 1.989"}, "largest_force_left_eV/Å": 0.002}, "electrons_in_r²SCAN": {"net_spin_μB": 1, "moments_in_the_atoms'_spheres_μB": {"S#1": 0.16, "S#2": 0.16, "C#5": 0.07, "C#6": 0.07, "C#7": 0.07, "C#8": 0.07}, "least_gap_within_one_spin_at_the_k_point_eV": 1.18, "energies_of_other_net_spins_above_it_unrelaxed_eV": {"3 μB": 1.54}}, "top_of_the_host's_phonon_bands_in_r²SCAN": "1349 cm⁻¹, from the force constants of a perfect cell of 216 sites.", "local_modes": "In r²SCAN none was found about S#2 and S#1, whose motion is shared among the host's own modes, or only weakly localised.", "light_atoms_in_r²SCAN": [{"atom": "S#2", "neighbours_Å": {"C#4": 1.668, "S#1": 1.693, "C#5": 1.722, "C#8": 1.723}, "principal_axes": [{"axis": "-0.56 0.59 0.58", "force_constant_eV/Å²": 87.8, "own_wavenumber_cm⁻¹": 864, "quartiles_cm⁻¹": [420, 880, 1120]}, {"axis": "0.82 0.28 0.51", "force_constant_eV/Å²": 34.5, "own_wavenumber_cm⁻¹": 541, "quartiles_cm⁻¹": [250, 380, 600]}, {"axis": "-0.13 -0.76 0.64", "force_constant_eV/Å²": 32.8, "own_wavenumber_cm⁻¹": 529, "quartiles_cm⁻¹": [330, 370, 580]}]}, {"atom": "S#1", "neighbours_Å": {"C#3": 1.668, "S#2": 1.693, "C#6": 1.722, "C#7": 1.723}, "principal_axes": [{"axis": "-0.56 0.59 0.58", "force_constant_eV/Å²": 87.8, "own_wavenumber_cm⁻¹": 864, "quartiles_cm⁻¹": [420, 880, 1120]}, {"axis": "0.81 0.28 0.51", "force_constant_eV/Å²": 34.4, "own_wavenumber_cm⁻¹": 541, "quartiles_cm⁻¹": [250, 380, 600]}, {"axis": "-0.14 -0.76 0.63", "force_constant_eV/Å²": 32.8, "own_wavenumber_cm⁻¹": 528, "quartiles_cm⁻¹": [330, 370, 580]}]}], "own_wavenumber_of_S#2_along_its_stiffest_axis": {"by_method_cm⁻¹": {"r²SCAN": 864, "HSE06": 849, "PBEsol": 774, "RPBE": 792}, "methods'_range_as_%_of_their_mean": 11.0}, "bonds_by_method_Å": {"mean from S#2 to C#4, C#5 and C#8": {"r²SCAN": 1.704, "HSE06": 1.705, "PBEsol": 1.71, "RPBE": 1.709}, "mean from S#1 to C#3, C#6 and C#7": {"r²SCAN": 1.705, "HSE06": 1.705, "PBEsol": 1.71, "RPBE": 1.709}}, "host_crystal": {"primitive_cell_Å": ["0.0000 1.7799 -1.7799", "-1.7799 -1.7799 0.0000", "0.0000 1.7799 1.7799"], "supercell_matrices": {"96 sites": [[2, 4, 4], [0, 4, 1], [-2, 0, 3]]}}, "run_times": ["r²SCAN relaxation, force constants and local modes, in VASP, in the small cell (96 atoms): 2,212 s on 16 vCPUs (Intel Xeon).", "HSE06 relaxation and displacements, in VASP, in the small cell (96 atoms): 1,340 s on 32 vCPUs (AMD EPYC).", "PBEsol relaxation and displacements, in VASP, in the small cell (96 atoms): 340 s on 16 vCPUs (AMD EPYC).", "RPBE relaxation and displacements, in VASP, in the small cell (96 atoms): 715 s on 16 vCPUs (AMD EPYC).", "r²SCAN single point at another spin, in VASP, in the small cell (96 atoms): 125 s on 16 vCPUs (AMD EPYC)."]}